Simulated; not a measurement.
{"property": "nucleation of a metal on a surface: a small cluster, flat against heaped", "metal": "Sn", "atoms": 4, "substrate": "bare tetragonal W₂N(001), of the β-Mo₂N type", "series": ["Sn clusters on bare tetragonal W₂N(001), of the β-Mo₂N type, by the number of atoms", "Clusters of 4 atoms on bare tetragonal W₂N(001), of the β-Mo₂N type, by the metal", "Clusters of 4 Sn atoms, by the substrate"], "slab": "The slab was cut from the bulk crystal, with 4 atomic layers. The lowest 2 are held at the bulk's places. Its cell has 96 atoms. This ordered crystal is a model of the cubic phase, whose N atoms are disordered. So a structure in which the slab's atoms have moved far can count some of that gain as binding.", "method": "Plane-wave PAW DFT, with a dipole correction, a 3×3 k-mesh and 0.15 eV of Gaussian smearing, from which the energies are extrapolated to none. PBEsol (cutoff 510 eV) chose the structures. r²SCAN+rVV10 (510 eV) and RPBE (510 eV) relaxed those again wherever they give a value, with no wider search. All are on r²SCAN+rVV10's lattice. In the DFT code each final energy had a search for lower electronic states with collinear spins, which doesn't try every magnetic order. There is no spin–orbit, zero-point or thermal term, and no vibrations were calculated. The free atom is in each method's lowest state, which needn't be the real atom's.", "search": "The learned potentials PET-MAD-S v1.6.0 and PET-OMat-S v1.0.0 (with D3) and a third one relaxed 466 random, grown and altered starts, and any that split or came within 4.3 Å of its periodic image was dropped. PBEsol at 450 eV on a 2×2 k-mesh shifted off Γ began to relax 11 of their low structures, and went on with 5, of which 3 had the full settings. A potential also chose some of the relaxations' steps, but every structure here ends on DFT's own forces (at most 0.06 eV/Å, or 0.08 in the other relaxed methods).", "definitions": "A cluster is heaped if an atom sits on top of others, or stands over 1.2 Å above one and clearly further from the slab, so an upright one counts. Any other is called flat, and can be tilted, puckered or even three-dimensional. Either may be a saddle. One under which a bond of the slab has parted counts apart, as reacted. Reactions, alloying and defects weren't searched for. But for their difference, the energies are of the lower of flat and heaped, and a positive binding is a gain.", "known_errors": "This method missed our own marks against measurements. In r²SCAN+rVV10, dimers' binding on metals had a median error of 47% (0.09 eV; always guessing the measured median gives 34%), too strong in 6 of 14, with the right sign in 10 of 11 changes over 0.1 eV. Lone atoms' binding, nearly all on metals, had a median error of 26% (0.53 eV; always guessing the measured median gives 15%), too strong in 21 of 26, with the right sign in 48 of 62 changes over 0.1 eV. Whether the flat cluster of six is the lower gave the observed wetting in 50 of 59 pairs, and wrongly said 'wets' in 9 and 'does not wet' in 0, while guessing that metals alone are wetted gets 50. No nitride, silica or passivated face was among these. A search of twice the effort from another seed, on 25 random pairs of this sort, ended over 0.1 eV lower for 8 of 129 structures and as much higher for 1 (by at most 1.2 eV, or 11% of that one's binding against free atoms). It found 6 forms that the first hadn't, and missed 3. With a denser mesh (and a metal one layer thicker) or a wider sheet, the binding per atom of 12 clusters of four against free atoms moved by at most 0.09 eV (2%). Heaped less flat moved by at most 0.11 eV (10% of its mean size), but for one case whose new search missed the lowest heap, by 2.0 eV.", "doubts": ["Some of these results are doubtful; see the notes after them."], "energies_eV": {"heaped less flat, for the whole cluster (positive if flat is lower)": {"PBEsol": 1.1, "r²SCAN+rVV10": 1.13, "RPBE": 0.96}, "binding per atom, against lone adatoms": {"PBEsol": -0.28, "r²SCAN+rVV10": -0.31, "RPBE": -0.25}, "binding of the last atom, against a lone adatom": {"PBEsol": -0.14, "r²SCAN+rVV10": -0.2, "RPBE": -0.17}, "binding per atom, against free atoms": {"PBEsol": 4.69, "r²SCAN+rVV10": 4.63, "RPBE": 3.68}, "binding against two clusters, of 2 and 2 atoms": {"PBEsol": 0.93, "r²SCAN+rVV10": 0.87, "RPBE": 0.82}}, "agreement_on_the_sign": {"heaped less flat, for the whole cluster (positive if flat is lower)": "all 3 methods agree", "binding per atom, against lone adatoms": "all 3 methods agree"}, "structures_in_PBEsol": {"surface_cell_ang": [[12.1, 0.0], [0.0, 12.1]], "flat": {"shape": "planar", "raised_atoms": 0, "distances_between_neighbours_ang": [3.07, 3.11, 3.21], "each_atom's_nearest_in_the_slab_ang": ["W 2.84, W 2.90, W 2.95, W 2.96", "W 2.87, W 2.88, W 2.92, W 3.00", "N 2.61", "W 2.83, W 2.88, W 2.94, W 2.98"], "heights_over_the_clean_slab's_highest_atom_but_H_ang": [1.73, 1.72, 2.23, 1.72], "largest_move_of_a_slab_atom_but_H_ang": 0.37, "bader_charge_e": -0.01, "atoms'_Hirshfeld_moments_muB": [0.0, 0.0, 0.0, 0.0], "moment_of_the_cell_muB": 0.0, "work_function_eV": 4.36, "binding_within_the_cluster_lifted_off_and_frozen_eV": 6.98, "binding_of_that_frozen_cluster_to_the_slab_eV": 11.8, "distance_to_its_periodic_image_ang": 6.0, "atoms_from_its_middle_ang": ["Sn 0.69 -3.05 -0.12", "Sn -2.26 0.02 -0.13", "Sn 0.91 0.01 0.38", "Sn 0.65 3.02 -0.13"], "nearest_slab_atoms_ang": ["N 0.67 -0.01 -2.22", "W -0.83 4.43 -2.09", "W 2.20 -4.45 -2.08", "W -3.80 1.45 -2.08", "W -0.97 -1.69 -2.06", "W 2.28 1.62 -2.05", "W -0.80 1.46 -2.20", "W 2.15 4.53 -2.16", "W -0.78 -4.57 -2.18", "W 2.12 -1.50 -2.20", "W -3.87 -1.49 -2.16"]}, "heaped": {"shape": "three-dimensional", "raised_atoms": 1, "distances_between_neighbours_ang": [2.83, 2.83, 2.9, 3.63, 3.65], "each_atom's_nearest_in_the_slab_ang": ["W 2.77, W 2.93, W 2.93, W 2.95", "W 2.77, W 2.93, W 2.93, W 2.95", "N 2.45, W 2.75", "W 3.61"], "heights_over_the_clean_slab's_highest_atom_but_H_ang": [1.7, 1.7, 2.04, 3.4], "largest_move_of_a_slab_atom_but_H_ang": 0.3, "bader_charge_e": -0.05, "atoms'_Hirshfeld_moments_muB": [0.0, 0.0, 0.0, 0.0], "moment_of_the_cell_muB": 0.0, "work_function_eV": 4.03, "binding_within_the_cluster_lifted_off_and_frozen_eV": 8.4, "binding_of_that_frozen_cluster_to_the_slab_eV": 9.27, "distance_to_its_periodic_image_ang": 8.5, "atoms_from_its_middle_ang": ["Sn -2.14 1.03 -0.51", "Sn 1.03 -2.14 -0.51", "Sn 1.45 1.46 -0.17", "Sn -0.35 -0.35 1.19"], "nearest_slab_atoms_ang": ["N 0.92 0.92 -2.50", "W 2.58 2.58 -2.42", "W -3.50 2.46 -2.45", "W 2.46 -3.50 -2.45", "W -0.73 -0.74 -2.37", "W -0.55 2.41 -2.55", "W 2.41 -0.56 -2.55", "W -0.50 -3.62 -2.54", "W -3.62 -0.50 -2.54"]}}, "lone_adatom": {"binding_against_the_free_atom_eV": {"PBEsol": 4.97, "r²SCAN+rVV10": 4.95, "RPBE": 3.92}, "in_PBEsol": {"each_atom's_nearest_in_the_slab_ang": ["W 2.82, W 2.82, W 2.88, W 2.88"], "heights_over_the_clean_slab's_highest_atom_but_H_ang": [1.64], "largest_move_of_a_slab_atom_but_H_ang": 0.08, "bader_charge_e": -0.13, "atoms'_Hirshfeld_moments_muB": [0.0], "moment_of_the_cell_muB": 0.0, "work_function_eV": 4.19}}, "free_atom's_unpaired_electrons": {"PBEsol": 2.0, "r²SCAN+rVV10": 2.0, "RPBE": 2.0}, "clean_slab_in_PBEsol": {"work_function_eV": 4.0}, "other_runs": "Those of the lone adatom, the clean slab and the other references are in this pair's record of two atoms, and each smaller cluster's in its own.", "notes_on_the_results": {"doubts": ["The program questioned the state or energy of the heaped cluster of 3 in PBEsol (density_in_vacuum), the heaped cluster of 3 in r²SCAN+rVV10 (density_in_vacuum), the heaped cluster of 3 in RPBE (density_in_vacuum) and the free atom in PBEsol (fractionally_occupied_shell).", "The clean slab is magnetic in r²SCAN+rVV10, which may be an artefact, and the energies there include whatever of that magnetism the metal quenches."]}, "run_times": ["relaxations with a learned potential, and not DFT, 5 runs (100 atoms): 1 to 15 s each on one shared H100.", "search for a cluster's structures on the learned potential PET-MAD-S v1.6.0 (100 atoms): 660 s on 8 vCPUs (AMD EPYC).", "search for a cluster's structures on the learned potential PET-OMat-S v1.0.0 (100 atoms): 360 s on 8 vCPUs (AMD EPYC).", "PBEsol points of a first look at a cluster, in the DFT code, 4 runs (100 atoms): 84 to 122 s each on 8 vCPUs (AMD EPYC 9755, Intel Xeon).", "PBEsol points of a first look at a cluster (first steps chosen on PET-OMat-S v1.0.0, corrected to them), in the DFT code, 6 runs (100 atoms): 66 to 256 s each on 8 vCPUs (AMD EPYC, Intel Xeon).", "PBEsol points of a first look at a cluster (first steps chosen on PET-MAD-S v1.6.0, corrected to them), in the DFT code (100 atoms): 158 s on 8 vCPUs (Intel Xeon).", "PBEsol points that relax a cluster (first steps chosen on PET-OMat-S v1.0.0, corrected to them), in the DFT code, 3 runs (100 atoms): 102 to 374 s each on 8 vCPUs (AMD EPYC 9755, Intel Xeon).", "PBEsol points that relax a cluster, with the search for lower states (first steps chosen on PET-OMat-S v1.0.0, corrected to them), in the DFT code, 3 runs (100 atoms): 467 to 1,044 s each on 32 vCPUs (AMD EPYC, Intel Xeon).", "r²SCAN+rVV10 points that relax a cluster, with the search for lower states (first steps chosen on PET-OMat-S v1.0.0, corrected to them), in the DFT code, 2 runs (100 atoms): 1,320 to 2,736 s each on 32 vCPUs (Intel Xeon).", "RPBE points that relax a cluster, with the search for lower states (first steps chosen on PET-OMat-S v1.0.0, corrected to them), in the DFT code, 2 runs (100 atoms): 587 to 1,278 s each on 32 vCPUs (AMD EPYC, Intel Xeon).", "PBEsol single points of a cluster lifted off its slab, with the search for lower states, in the DFT code, 2 runs (4 atoms): 59 to 89 s each on 8 vCPUs (Intel Xeon)."]}